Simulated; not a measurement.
{"material": "Cmc2₁ Y₃GaO₆(110) on Pnma TaVO₅(100)", "family": "junctions of semiconductors and insulators", "design": {"substrate": "TaVO5", "film": "Y3GaO6", "fit": 1}, "method": "One abrupt interface between two stoichiometric slabs in vacuum, at 0 K, with the film strained to the substrate. Indices are on the axes of each space group's standard setting. Each crystal was relaxed beforehand in r²SCAN+rVV10 in VASP. The learned potential PET-MAD ranked its faces and endings, and with D3 chose the arrangement, and but for magnetic metals and some other magnets set the film's thinning and inner displacements and each slab's far face, which DFT holds as they are. r²SCAN+rVV10 in our DFT code (PAW, 480 eV, dipole correction) relaxed up to 6 Å on each side of the interface, and the same atoms of each slab alone, for up to three pairs of endings. The values are those of the pair with the highest work of separation less the cost of its two cuts, which is the potential's less what the bare slabs gain in DFT. Band edges are those of the unstrained bulk crystals in HSE06, plus any spin–orbit shift from r²SCAN in VASP, lined up by the atoms' potentials in each slab's middle, and followed to the interface along any field there.", "check_against_measurements": {"summary": "The valence offsets were compared with published measurements on 103 pairs, whatever face was measured, and the conduction offsets on 40, many of them derived from measured gaps. They were 0.91 and 0.93 eV off (root mean square). Half of the valence offsets were within 0.38 eV, but 19 missed by over 1 eV, and the worst by 3.9 eV. Sorted afterwards, those with a face that is said to be made neutral by a partly filled plane, or with a warning of a field, did no better than predicting no change, and those with a gap of over 6 eV were about 1.2 eV off. The work and the dipole are unchecked. About a fifth of the library was added after this comparison: most of its magnets, ordered alloys and semimetals, every crystal of over 24 atoms, and those with Pr, Nd or a noble gas.", "properties": {"valence offset": {"bar": "missed, with a mean error in a change of 0.92 eV, against a bar of 0.35 and 1.76 for predicting no change", "least_change_taken_as_resolved": "0.95 eV"}, "conduction offset": {"bar": "missed, with a mean error in a change of 0.70 eV, against a bar of 0.35 and 1.42 for predicting no change", "least_change_taken_as_resolved": "0.95 eV"}}}, "warnings": ["Only those faces of TaVO₅ that have small cells were tried, so it may have one of lower energy.", "Nothing tests how far the two crystals would react in time, or whether this interface could be grown. Other faces, endings or oxygen contents can give very different values."], "caution": "Some of these results are doubtful; see the notes after them.", "substrate": {"formula": "TaVO5", "space_group": "Pnma", "lattice_lengths_A": [11.886, 5.54, 6.951], "face": "(100)", "cells_in_the_ending": 1, "outer_planes_before_relaxing": "O, V at 1.7 Å, O₂ at 2.1 Å, TaO at 2.7 Å", "on_the_relaxed_bare_face": "each element's outermost atom lies at a depth of 0.0 Å for O, 1.5 Å for V and 2.8 Å for Ta", "hse06_gap_eV": 3.5, "r2scan_rvv10_gap_without_spin_orbit_coupling_eV": 2.52, "spin_orbit_coupling_included": true, "bare_ionisation_energy_eV": 9.42, "bare_electron_affinity_eV": 5.92}, "film": {"formula": "Y3GaO6", "space_group": "Cmc2_1", "lattice_lengths_A": [8.82, 11.061, 5.396], "face": "(110)", "cells_in_the_ending": 1, "outer_planes_before_relaxing": "O, YO at 0.4 Å, GaO at 1.1 Å, YO at 1.9 Å", "on_the_relaxed_bare_face": "each element's outermost atom lies at a depth of 0.0 Å for O, 0.3 Å for Y and 0.8 Å for Ga", "note": "The lattice lengths are the unstrained crystal's, and the bare levels the strained film's.", "hse06_gap_eV": 5.43, "r2scan_rvv10_gap_without_spin_orbit_coupling_eV": 4.34, "spin_orbit_coupling_included": true, "bare_ionisation_energy_eV": 6.45, "bare_electron_affinity_eV": 1.02}, "fit": "1 cell of Y₃GaO₆(110) on 1 of TaVO₅(100), with [001] along [010], in 38.5 Å² and 116 atoms; the film is strained by +2.7% and −1.7% in the plane and +0.0% along its normal", "values": {"valence_offset_eV": 0.73, "conduction_offset_eV": 2.67, "work_of_separation_J_per_m2": 1.44, "shortest_distance_across_A": 1.93, "interface_dipole_eV": -2.24, "alignment": "staggered (type II), with the lower conduction edge in TaVO₅ and the higher valence edge in Y₃GaO₆"}, "standard_errors": {}, "definitions": {"valence_offset_eV": "The film's valence edge less the substrate's.", "conduction_offset_eV": "The film's conduction edge less the substrate's.", "work_of_separation_J_per_m2": "The energy to part the interface into two relaxed slabs, with the film still strained.", "shortest_distance_across_A": "The shortest distance between an atom of the substrate and one of the film.", "interface_dipole_eV": "How far joining raises the film's levels against the substrate's, from where a common vacuum level puts them."}, "search": ["the learned potential PET-MAD, with D3's dispersion, relaxed 32 placings, and has a work of separation of 1.50 J/m² for this one", "TaVO₅ ends, before relaxing and in one cell of its face, in O, V at 1.7 Å, O₂ at 2.1 Å, TaO at 2.7 Å", "Y₃GaO₆ ends, before relaxing and in one cell of its face, in O, YO at 0.4 Å, GaO at 1.1 Å, YO at 1.9 Å"], "other_endings": [], "bonding": "shortest distance across 1.93 Å (O–Ta, the film's atom first); contacts within 1.17 times their covalent radii and 0.7 Å of both atoms' shortest: O–Ta 2.6 per nm² at 1.93 Å, Y–O 10.4 per nm² at 2.24–2.61 Å", "structure": {"cell_A": [[5.54, 0.0, 0.0], [0.0, 6.951, 0.0], [0.0, 0.0, 57.6]], "symbols": "O V O O O Ta O O Ta O O O V O O V O O O Ta O O Ta O O O V O O V O O O Ta O O Ta O O O V O O V O O O Ta O O Ta O O O V O O Y O Ga O Y O O Y O O Y O O Y O Ga O Y O O Y O Ga O Y O O Y O O Y O O Y O Ga O Y O O Y O Ga O Y O O Y O O Y O O Y O Ga O Y O", "substrate_atoms": 56, "positions_from_the_learned_potential_A": [[4.16, 6.66, 6.61], [4.14, 0.3, 8.07], [0.03, 1.33, 8.29], [2.7, 1.31, 8.26], [4.15, 5.91, 9.23], [1.38, 2.15, 9.37], [0.05, 3.51, 9.79], [2.74, 3.49, 9.78], [4.15, 4.49, 10.53], [1.39, 1.11, 10.87], [5.53, 5.71, 11.53], [2.74, 5.68, 11.52], [1.38, 6.56, 11.84], [4.15, 3.55, 12.31], [1.38, 0.18, 13.44], [4.15, 3.28, 14.02], [0.01, 2.4, 14.41], [2.76, 2.4, 14.41], [4.15, 4.74, 14.9], [1.38, 1.1, 15.16], [0.0, 0.0, 15.86], [2.77, 0.0, 15.86], [4.15, 5.85, 16.55], [1.38, 2.21, 16.81], [5.53, 4.56, 17.31], [2.78, 4.56, 17.31], [1.38, 3.67, 17.7], [4.15, 6.77, 18.28], [1.38, 3.3, 19.38], [4.15, 0.19, 19.96], [0.01, 1.08, 20.35], [2.76, 1.08, 20.35], [4.15, 5.68, 20.85], [1.38, 2.38, 21.11], [0.0, 3.48, 21.8], [2.77, 3.48, 21.8], [4.15, 4.57, 22.49], [1.38, 1.27, 22.75], [5.53, 5.87, 23.25], [2.78, 5.87, 23.25], [1.38, 6.76, 23.64], [4.15, 3.65, 24.22], [1.38, 0.06, 25.35], [4.24, 3.29, 25.91], [0.16, 2.47, 26.15], [3.0, 2.16, 26.2], [4.13, 4.67, 26.96], [1.43, 1.1, 26.95], [5.44, 0.24, 27.77], [2.66, 6.89, 27.91], [4.19, 6.01, 28.54], [1.59, 2.43, 28.36], [0.22, 4.75, 29.11], [3.04, 4.53, 29.5], [1.53, 3.72, 29.42], [1.03, 3.06, 30.87], [0.78, 4.8, 50.99], [1.57, 2.82, 50.7], [0.65, 0.92, 50.73], [1.52, 6.33, 50.23], [3.32, 6.45, 49.93], [4.57, 4.7, 49.35], [3.28, 2.82, 49.44], [0.46, 3.0, 48.88], [4.74, 1.11, 48.79], [0.55, 6.17, 48.56], [3.36, 4.85, 47.44], [2.01, 2.89, 47.28], [3.27, 1.05, 47.06], [0.49, 1.29, 46.76], [1.75, 6.43, 46.66], [0.67, 4.43, 46.05], [4.38, 4.63, 45.9], [3.36, 3.19, 45.28], [4.54, 1.26, 45.16], [3.61, 5.95, 44.82], [0.84, 6.58, 44.29], [1.77, 4.31, 43.95], [0.59, 2.38, 43.83], [1.61, 0.94, 43.21], [3.44, 1.15, 43.06], [4.54, 6.1, 42.5], [3.27, 4.28, 42.34], [0.51, 4.56, 42.1], [4.8, 2.68, 41.8], [0.61, 0.7, 41.64], [3.38, 6.43, 40.57], [2.02, 4.44, 40.41], [3.28, 2.56, 40.11], [0.5, 2.85, 39.88], [1.77, 1.02, 39.71], [0.67, 5.98, 39.15], [4.38, 6.18, 39.0], [3.36, 4.74, 38.39], [4.54, 2.81, 38.26], [3.61, 0.55, 37.92], [0.84, 1.18, 37.4], [1.77, 5.86, 37.05], [0.59, 3.93, 36.93], [1.6, 2.49, 36.31], [3.43, 2.67, 36.08], [4.54, 0.71, 35.47], [3.25, 5.85, 35.47], [0.49, 6.1, 35.24], [4.79, 4.26, 34.86], [0.66, 2.23, 34.74], [3.53, 0.75, 33.41], [1.93, 6.04, 33.55], [3.31, 4.33, 33.12], [0.51, 4.39, 33.03], [1.97, 2.49, 32.8], [0.79, 0.59, 32.33], [4.61, 0.84, 31.8], [4.3, 6.5, 30.42], [4.64, 4.27, 31.34], [3.76, 2.34, 31.26]], "relaxed_positions_A": [[4.16, 6.66, 6.61], [4.14, 0.3, 8.07], [0.03, 1.33, 8.29], [2.7, 1.31, 8.26], [4.15, 5.91, 9.23], [1.38, 2.15, 9.37], [0.05, 3.51, 9.79], [2.74, 3.49, 9.78], [4.15, 4.49, 10.53], [1.39, 1.11, 10.87], [5.53, 5.71, 11.53], [2.74, 5.68, 11.52], [1.38, 6.56, 11.84], [4.15, 3.55, 12.31], [1.38, 0.18, 13.44], [4.15, 3.28, 14.02], [0.01, 2.4, 14.41], [2.76, 2.4, 14.41], [4.15, 4.74, 14.9], [1.38, 1.1, 15.16], [0.0, 0.0, 15.86], [2.77, 0.0, 15.86], [4.15, 5.85, 16.55], [1.38, 2.21, 16.81], [5.53, 4.56, 17.31], [2.78, 4.56, 17.31], [1.38, 3.67, 17.7], [4.15, 6.77, 18.28], [1.38, 3.3, 19.38], [4.15, 0.19, 19.96], [0.01, 1.08, 20.35], [2.76, 1.08, 20.35], [4.15, 5.68, 20.85], [1.38, 2.38, 21.11], [0.0, 3.48, 21.8], [2.77, 3.48, 21.8], [4.15, 4.57, 22.49], [1.38, 1.27, 22.75], [5.53, 5.87, 23.25], [2.78, 5.87, 23.25], [1.38, 6.76, 23.64], [4.15, 3.65, 24.22], [1.38, 0.07, 25.34], [4.24, 3.28, 25.92], [0.17, 2.47, 26.16], [2.99, 2.16, 26.2], [4.12, 4.65, 26.94], [1.43, 1.09, 26.98], [5.44, 0.22, 27.75], [2.66, 6.87, 27.89], [4.2, 5.99, 28.55], [1.6, 2.37, 28.41], [0.23, 4.74, 29.08], [3.06, 4.51, 29.49], [1.54, 3.71, 29.42], [1.05, 3.11, 30.89], [0.76, 4.8, 51.0], [1.55, 2.81, 50.7], [0.63, 0.91, 50.74], [1.5, 6.32, 50.23], [3.29, 6.45, 49.93], [4.54, 4.69, 49.35], [3.26, 2.81, 49.45], [0.44, 3.0, 48.89], [4.72, 1.11, 48.79], [0.53, 6.16, 48.56], [3.34, 4.85, 47.44], [1.99, 2.88, 47.28], [3.25, 1.04, 47.07], [0.47, 1.28, 46.76], [1.73, 6.43, 46.66], [0.65, 4.42, 46.05], [4.36, 4.62, 45.9], [3.34, 3.18, 45.29], [4.52, 1.26, 45.16], [3.59, 5.94, 44.82], [0.82, 6.57, 44.3], [1.75, 4.31, 43.95], [0.57, 2.38, 43.83], [1.59, 0.94, 43.21], [3.42, 1.14, 43.07], [4.52, 6.1, 42.51], [3.25, 4.27, 42.34], [0.49, 4.56, 42.11], [4.77, 2.67, 41.8], [0.59, 0.69, 41.64], [3.36, 6.42, 40.57], [2.0, 4.44, 40.42], [3.26, 2.55, 40.12], [0.48, 2.84, 39.88], [1.75, 1.01, 39.71], [0.65, 5.97, 39.15], [4.36, 6.17, 39.0], [3.34, 4.73, 38.39], [4.52, 2.8, 38.27], [3.59, 0.54, 37.92], [0.82, 1.17, 37.4], [1.75, 5.85, 37.06], [0.57, 3.92, 36.93], [1.58, 2.48, 36.32], [3.41, 2.67, 36.06], [4.52, 0.7, 35.51], [3.23, 5.85, 35.46], [0.47, 6.1, 35.24], [4.77, 4.25, 34.89], [0.64, 2.21, 34.74], [3.52, 0.75, 33.41], [1.91, 6.04, 33.57], [3.29, 4.34, 33.11], [0.51, 4.38, 33.05], [1.97, 2.49, 32.84], [0.79, 0.59, 32.31], [4.6, 0.85, 31.82], [4.3, 6.52, 30.4], [4.64, 4.28, 31.38], [3.77, 2.35, 31.26]], "largest_force_eV_per_A": 0.042}, "notes_on_the_results": {"warnings": ["The joined cell has rearranged, moving an atom of O in Y₃GaO₆ by 1.5 Å, and another search could end elsewhere."]}, "run_times": ["structure search with the learned potential PET-MAD and D3 (116 atoms): 299 s on 16 vCPUs (AMD EPYC).", "r²SCAN+rVV10 potentials and edges of a bulk crystal in our DFT code, 2 runs (20 to 28 atoms): 9 to 12 s each on 16 vCPUs (AMD EPYC, Intel Xeon).", "HSE06 band edges of a bulk crystal in our DFT code, 2 runs (20 to 28 atoms): 7 to 8 s each on 60 vCPUs (AMD EPYC).", "r²SCAN+rVV10 relaxation of a slab in our DFT code, 3 runs (56 to 116 atoms): 37 to 208 s each on 16 vCPUs (AMD EPYC).", "r²SCAN+rVV10 single point of a slab in our DFT code, 3 runs (56 to 116 atoms): 46 to 124 s each on 16 vCPUs (AMD EPYC)."]}